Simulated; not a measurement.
{"material": "I-42m Zr₃GeO₈(001) on Pca2₁ ZrO₂(100)", "family": "junctions of semiconductors and insulators", "design": {"substrate": "ZrO2 Pca2_1", "film": "Zr3GeO8", "fit": 1}, "method": "One abrupt interface between two stoichiometric slabs in vacuum, at 0 K, with the film strained to the substrate. Indices are on the axes of each space group's standard setting. Each crystal was relaxed beforehand in r²SCAN+rVV10 in VASP. The learned potential PET-MAD ranked its faces and endings, and with D3 chose the arrangement, and but for magnetic metals and some other magnets set the film's thinning and inner displacements and each slab's far face, which DFT holds as they are. r²SCAN+rVV10 in our DFT code (PAW, 480 eV, dipole correction) relaxed up to 6 Å on each side of the interface, and the same atoms of each slab alone, for up to three pairs of endings. The values are those of the pair with the highest work of separation less the cost of its two cuts, which is the potential's less what the bare slabs gain in DFT. Band edges are those of the unstrained bulk crystals in HSE06, plus any spin–orbit shift from r²SCAN in VASP, lined up by the atoms' potentials in each slab's middle, and followed to the interface along any field there.", "check_against_measurements": {"summary": "The valence offsets were compared with published measurements on 103 pairs, whatever face was measured, and the conduction offsets on 40, many of them derived from measured gaps. They were 0.91 and 0.93 eV off (root mean square). Half of the valence offsets were within 0.38 eV, but 19 missed by over 1 eV, and the worst by 3.9 eV. Sorted afterwards, those with a face that is said to be made neutral by a partly filled plane, or with a warning of a field, did no better than predicting no change, and those with a gap of over 6 eV were about 1.2 eV off. The work and the dipole are unchecked. About a fifth of the library was added after this comparison: most of its magnets, ordered alloys and semimetals, every crystal of over 24 atoms, and those with Pr, Nd or a noble gas.", "properties": {"valence offset": {"bar": "missed, with a mean error in a change of 0.92 eV, against a bar of 0.35 and 1.76 for predicting no change", "least_change_taken_as_resolved": "0.95 eV"}, "conduction offset": {"bar": "missed, with a mean error in a change of 0.70 eV, against a bar of 0.35 and 1.42 for predicting no change", "least_change_taken_as_resolved": "0.95 eV"}}}, "known_limit": "Our DFT code often warns that a k-mesh, which is shifted off Γ, lacks the crystal's symmetry. For 107 bulk crystals with that warning, the HSE06 gaps were within 0.1 eV of VASP's. Its effect on the slabs is untested.", "warnings": ["Nothing tests how far the two crystals would react in time, or whether this interface could be grown. Other faces, endings or oxygen contents can give very different values."], "caution": "Some of these results are doubtful; see the notes after them.", "substrate": {"formula": "ZrO2", "space_group": "Pca2_1", "lattice_lengths_A": [5.272, 5.064, 5.085], "face": "(100)", "cells_in_the_ending": 1, "outer_planes_before_relaxing": "O, O at 0.5 Å, Zr at 1.1 Å, Zr at 1.4 Å (the cut goes through a plane of O₂, and leaves it partly filled, with O)", "on_the_relaxed_bare_face": "each element's outermost atom lies at a depth of 0.0 Å for O and 0.9 Å for Zr", "hse06_gap_eV": 5.5, "r2scan_rvv10_gap_without_spin_orbit_coupling_eV": 4.39, "spin_orbit_coupling_included": true, "bare_ionisation_energy_eV": 8.54, "bare_electron_affinity_eV": 3.04}, "film": {"formula": "Zr3GeO8", "space_group": "I-42m", "lattice_lengths_A": [5.009, 5.009, 10.454], "face": "(001)", "cells_in_the_ending": 1, "outer_planes_before_relaxing": "O₂, ZrGe at 0.9 Å, O₂ at 1.9 Å, O₂ at 2.6 Å", "on_the_relaxed_bare_face": "each element's outermost atom lies at a depth of 0.0 Å for O, 0.7 Å for Ge and 0.9 Å for Zr", "note": "The lattice lengths are the unstrained crystal's, and the bare levels the strained film's.", "hse06_gap_eV": 5.72, "r2scan_rvv10_gap_without_spin_orbit_coupling_eV": 4.58, "spin_orbit_coupling_included": true, "bare_ionisation_energy_eV": 8.66, "bare_electron_affinity_eV": 2.94}, "fit": "1 cell of Zr₃GeO₈(001) on 1 of ZrO₂(100), with [100] along [010], in 25.8 Å² and 90 atoms; the film is strained by +1.5% and +1.1% in the plane and −0.7% along its normal", "values": {"valence_offset_eV": -0.33, "conduction_offset_eV": -0.11, "work_of_separation_J_per_m2": 3.3, "shortest_distance_across_A": 2.12, "interface_dipole_eV": -0.21, "alignment": "between types I and II, as the two conduction edges are nearly level"}, "standard_errors": {"valence_offset_eV": 0.03, "conduction_offset_eV": 0.03, "interface_dipole_eV": 0.05, "shortest_distance_across_A": 0.02}, "definitions": {"valence_offset_eV": "The film's valence edge less the substrate's.", "conduction_offset_eV": "The film's conduction edge less the substrate's.", "work_of_separation_J_per_m2": "The energy to part the interface into two relaxed slabs, with the film still strained.", "shortest_distance_across_A": "The shortest distance between an atom of the substrate and one of the film.", "interface_dipole_eV": "How far joining raises the film's levels against the substrate's, from where a common vacuum level puts them.", "standard_errors": "Rough allowances for tied endings, a field in a slab, charge in r²SCAN's bands or a semimetal's gap on the k-mesh. They aren't statistical, and leave out the method's own error."}, "search": ["the learned potential PET-MAD, with D3's dispersion, relaxed 32 placings of 2 pairs of endings, and has a work of separation of 3.28 J/m² for this one", "ZrO₂ ends, before relaxing and in one cell of its face, in O, O at 0.5 Å, Zr at 1.1 Å, Zr at 1.4 Å (the cut goes through a plane of O₂, and leaves it partly filled, with O)", "Zr₃GeO₈ ends, before relaxing and in one cell of its face, in O₂, ZrGe at 0.9 Å, O₂ at 1.9 Å, O₂ at 2.6 Å"], "other_endings": ["in the same DFT with Zr₃GeO₈ ending in O₂, Zr₂ at 1.0 Å, O₂ at 1.9 Å, O₂ at 2.6 Å, which ranks 0.00 J/m² behind: valence offset −0.39 eV, conduction offset −0.17 eV, dipole −0.11 eV and work of separation 3.30 J/m², with a bare ionisation energy of 8.81 eV for Zr₃GeO₈ and O–Zr nearest across (its joined cell's furthest atom, of O, moved 0.53 Å)", "another pair of endings ties with the first, in this ranking or in the potential's alone, so its values could have come first"], "bonding": "shortest distance across 2.12 Å (Zr–O, the film's atom first); contacts within 1.17 times their covalent radii and 0.7 Å of both atoms' shortest: Zr–O 7.8 per nm² at 2.12–2.20 Å, O–Zr 15.5 per nm² at 2.33–2.72 Å", "structure": {"cell_A": [[5.064, 0.0, 0.0], [0.0, 5.085, 0.0], [0.0, 0.0, 51.84]], "symbols": "O O Zr Zr O O O O Zr Zr O O O O Zr Zr O O O O Zr Zr O O O O Zr Zr O O O O Zr Zr O O O O Zr Zr O O O O Zr Zr O O O O Zr Ge O O O O Zr Zr O O O O Zr Ge O O O O Zr Zr O O O O Zr Ge O O O O Zr Zr O O O O Zr Ge O O", "substrate_atoms": 42, "positions_from_the_learned_potential_A": [[0.03, 3.84, 6.63], [2.51, 1.14, 6.81], [1.22, 2.55, 7.58], [3.83, 5.04, 7.73], [2.74, 3.48, 8.43], [0.1, 1.27, 8.69], [0.11, 3.8, 9.23], [2.77, 0.86, 9.56], [3.85, 2.54, 10.18], [1.19, 5.06, 10.46], [2.21, 3.31, 11.06], [4.89, 1.26, 11.48], [4.88, 3.8, 11.8], [2.17, 0.71, 12.27], [1.18, 2.55, 12.81], [3.88, 0.01, 13.13], [2.89, 3.25, 13.67], [0.19, 1.27, 14.19], [0.19, 3.81, 14.38], [2.89, 0.71, 14.91], [3.88, 2.55, 15.44], [1.18, 0.01, 15.77], [2.17, 3.25, 16.3], [4.87, 1.27, 16.83], [4.87, 3.81, 17.01], [2.17, 0.71, 17.54], [1.18, 2.55, 18.08], [3.88, 0.01, 18.4], [2.89, 3.25, 18.94], [0.2, 1.26, 19.43], [0.19, 3.8, 19.68], [2.88, 0.75, 20.15], [3.89, 2.53, 20.73], [1.19, 0.0, 21.02], [2.27, 3.35, 21.66], [4.92, 1.25, 22.02], [4.94, 3.8, 22.39], [2.23, 0.83, 22.73], [1.25, 2.54, 23.43], [3.86, 0.03, 23.63], [2.85, 3.44, 24.39], [4.88, 1.54, 24.54], [5.04, 1.3, 45.21], [2.67, 3.67, 45.21], [1.33, 2.48, 44.26], [3.86, 5.03, 44.28], [0.32, 4.01, 43.4], [2.34, 0.95, 43.4], [4.95, 1.4, 42.57], [2.77, 3.56, 42.57], [1.33, 5.03, 41.69], [3.86, 2.48, 41.67], [2.77, 1.39, 40.76], [4.94, 3.58, 40.76], [2.31, 4.03, 40.02], [0.34, 0.93, 40.02], [3.86, 5.03, 39.08], [1.32, 2.48, 39.08], [2.86, 1.49, 38.14], [4.84, 3.47, 38.14], [2.41, 3.96, 37.42], [0.23, 1.0, 37.42], [3.86, 2.48, 36.48], [1.32, 5.03, 36.48], [0.26, 3.94, 35.55], [2.39, 1.03, 35.55], [4.84, 1.49, 34.83], [2.87, 3.48, 34.83], [1.32, 2.48, 33.88], [3.86, 5.03, 33.89], [0.33, 4.04, 32.95], [2.31, 0.92, 32.95], [4.95, 1.42, 32.22], [2.76, 3.54, 32.22], [1.32, 5.03, 31.29], [3.86, 2.48, 31.29], [2.78, 1.4, 30.37], [4.92, 3.57, 30.35], [2.31, 4.04, 29.63], [0.33, 0.94, 29.65], [3.86, 5.03, 28.71], [1.31, 2.49, 28.7], [2.87, 1.5, 27.79], [4.84, 3.49, 27.73], [2.37, 3.92, 27.02], [0.25, 1.02, 27.06], [3.82, 2.49, 26.11], [1.31, 5.03, 26.12], [0.25, 4.02, 25.09], [2.48, 0.97, 25.26]], "relaxed_positions_A": [[0.03, 3.84, 6.63], [2.51, 1.14, 6.81], [1.22, 2.55, 7.58], [3.83, 5.04, 7.73], [2.74, 3.48, 8.43], [0.1, 1.27, 8.69], [0.11, 3.8, 9.23], [2.77, 0.86, 9.56], [3.85, 2.54, 10.18], [1.19, 5.06, 10.46], [2.21, 3.31, 11.06], [4.89, 1.26, 11.48], [4.88, 3.8, 11.8], [2.17, 0.71, 12.27], [1.18, 2.55, 12.81], [3.88, 0.01, 13.13], [2.89, 3.25, 13.67], [0.19, 1.27, 14.19], [0.19, 3.81, 14.38], [2.89, 0.71, 14.91], [3.88, 2.55, 15.44], [1.18, 0.01, 15.77], [2.17, 3.25, 16.3], [4.87, 1.27, 16.83], [4.87, 3.81, 17.01], [2.17, 0.71, 17.54], [1.18, 2.55, 18.08], [3.88, 0.01, 18.4], [2.89, 3.25, 18.94], [0.2, 1.26, 19.43], [0.19, 3.8, 19.69], [2.88, 0.74, 20.15], [3.89, 2.54, 20.73], [1.19, 0.01, 21.02], [2.26, 3.35, 21.66], [4.91, 1.26, 22.02], [4.93, 3.81, 22.39], [2.22, 0.83, 22.74], [1.25, 2.55, 23.43], [3.85, 0.03, 23.63], [2.85, 3.43, 24.39], [4.89, 1.53, 24.55], [5.05, 1.3, 45.21], [2.68, 3.68, 45.21], [1.33, 2.49, 44.26], [3.86, 5.03, 44.28], [0.32, 4.02, 43.4], [2.34, 0.96, 43.4], [4.95, 1.41, 42.57], [2.77, 3.57, 42.57], [1.33, 5.03, 41.69], [3.86, 2.49, 41.67], [2.78, 1.4, 40.76], [4.94, 3.58, 40.76], [2.31, 4.04, 40.02], [0.34, 0.94, 40.02], [3.86, 5.03, 39.08], [1.33, 2.49, 39.09], [2.87, 1.5, 38.14], [4.85, 3.47, 38.14], [2.42, 3.97, 37.42], [0.23, 1.01, 37.42], [3.86, 2.49, 36.48], [1.33, 5.03, 36.49], [0.26, 3.94, 35.55], [2.39, 1.04, 35.55], [4.84, 1.5, 34.83], [2.87, 3.48, 34.83], [1.33, 2.49, 33.89], [3.86, 5.03, 33.89], [0.33, 4.04, 32.95], [2.32, 0.93, 32.95], [4.95, 1.43, 32.23], [2.77, 3.55, 32.23], [1.33, 5.03, 31.29], [3.86, 2.49, 31.29], [2.78, 1.4, 30.38], [4.92, 3.57, 30.36], [2.31, 4.04, 29.63], [0.33, 0.94, 29.65], [3.87, 5.03, 28.71], [1.32, 2.49, 28.7], [2.87, 1.5, 27.79], [4.84, 3.49, 27.73], [2.36, 3.91, 27.02], [0.25, 1.02, 27.06], [3.82, 2.49, 26.11], [1.31, 5.03, 26.12], [0.25, 4.02, 25.09], [2.49, 0.97, 25.27]], "largest_force_eV_per_A": 0.066}, "notes_on_the_results": {"warnings": ["ZrO₂'s bare levels, and so the dipole, are those of its partly filled plane, and may be far from a real surface's. So may the line-up, where the crystals hardly bond."]}, "run_times": ["structure search with the learned potential PET-MAD and D3 (90 atoms): 199 s on 16 vCPUs (AMD EPYC).", "r²SCAN+rVV10 potentials and edges of a bulk crystal in our DFT code, 2 runs (12 atoms): 8 to 9 s each on 16 vCPUs (Intel Xeon).", "HSE06 band edges of a bulk crystal in our DFT code, 2 runs (12 atoms): 8 to 13 s each on 16 vCPUs (AMD EPYC).", "r²SCAN+rVV10 relaxation of a slab in our DFT code, 5 runs (42 to 90 atoms): 32 to 264 s each on 16 vCPUs (AMD EPYC).", "r²SCAN+rVV10 single point of a slab in our DFT code, 5 runs (42 to 90 atoms): 13 to 76 s each on 16 vCPUs (AMD EPYC)."]}